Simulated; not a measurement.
{"formula": "Sr3Sb2", "space_group": "I-42d", "property": "Bader charges", "method": {"name": "r²SCAN+rVV10, with Bader's analysis of the density", "program": "our DFT code", "known_error": "In our tests on over 100 crystals, our DFT code's and VASP's mean charges of an element differed by 0.01 e in the median, and by about 0.3 e at most, in perchlorates, where our DFT code's match a calculation with all the electrons."}, "notes": ["A Bader charge is not an oxidation state: in a salt it's usually smaller, and in an alloy it also counts how the atoms share the space.", "Our own script averages the atoms' charges, and gives any maximum of the density on a bond between two like atoms of a non-metal or metalloid to those atoms.", "The values leave out spin–orbit coupling.", "The remaining notes are on the crystal's structure and ground state.", "The ground state's band edges weren't searched for again with spin–orbit coupling, so its gap with that may be too wide. The ground state's two gaps alone don't show whether spin–orbit coupling has inverted the bands.", "With spin–orbit coupling a gap in r²SCAN+rVV10 is usually too narrow, unless the bands are inverted, so it needn't be nearer the real one than the gap without."], "caution": "The crystal's structure or ground state is in some doubt; see the notes after the results.", "structure": {"cell": {"a": 10.021, "c": 29.978}, "sites": [["Sr", "16e", 0.0672, 0.1829, 0.0663], ["Sr", "16e", 0.0721, 0.1881, 0.3916], ["Sr", "16e", 0.0827, 0.1585, 0.7324], ["Sb", "8c", 0, 0, 0.1641], ["Sb", "8d", 0.3795, 0.25, 0.125], ["Sb", "16e", 0.1456, 0.2414, 0.2879]], "relaxed_in": "r²SCAN+rVV10", "starting_structure": "a guess, made by putting other elements into another crystal's structure, and relaxing or resizing it with learned potentials"}, "values": {"mean_charges_e": {"Sr": 1.37, "Sb": -2.05}, "mean_basin_volumes_Å3": {"Sr": 23.1, "Sb": 58.9}}, "ground_state": {"method": "r²SCAN+rVV10", "program": "our DFT code", "energy_above_hull_meV_per_atom": 17, "magnetic_order": "none"}, "notes_on_the_results": {"notes": ["The remaining notes are on the crystal's structure and ground state.", "The crystal lies 17 meV per atom above another structure of this formula, one built by analogy with a form of Ca₂CdSb₂, in space group Pnma.", "In r²SCAN+rVV10, a gap as narrow as this crystal's is often half the real one, or less."]}, "run_times": {"this_property": ["Our DFT code, r²SCAN+rVV10 single point with Bader charges (40 atoms, 32 k-points): 59 s on 16 vCPUs (AMD EPYC)."]}}